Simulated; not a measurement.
{"formula": "La3(TeO6)(BO3)", "space_group": "P6_3", "property": "band gap", "method": {"name": "HSE06, without phonons or spin–orbit coupling, but for the values that name the coupling", "program": "dft"}, "notes": ["HSE06's band edges were sought on its k-mesh, at points where the ground state's bands lie at or near their edges, and where its own levels pointed to a narrower gap. So a place that symmetry doesn't fix is usually taken from those bands, and is only rough.", "The change that spin–orbit coupling makes to the gap is from HSE06 made self-consistent with it.", "Coordinates of k are in the reciprocal axes of the conventional cell."], "structure": {"cell": {"a": 8.929, "c": 5.685}, "sites": [["La", "6c", 0.0729, 0.3523, 0], ["B", "2a", 0, 0, 0.334], ["Te", "2b", "1/3", "2/3", 0.4588], ["O", "6c", 0.0393, 0.1697, 0.3414], ["O", "6c", 0.1365, 0.605, 0.25], ["O", "6c", 0.2236, 0.7579, 0.6541]], "relaxed_in": "r²SCAN", "starting_structure": "a guess, made by putting other elements into another crystal's structure, and relaxing or resizing it with learned potentials"}, "values": {"band_gap_eV": 5.5, "gap_type": "indirect", "valence_top_at": "near k = (0, 0, 0.25)", "conduction_bottom_at": "Γ", "least_direct_gap_eV": 5.56, "least_direct_gap_at": "Γ", "band_gap_with_spin_orbit_eV": 5.5, "least_direct_gap_with_spin_orbit_eV": 5.55}, "ground_state": {"method": "r²SCAN", "program": "dft", "energy_above_hull_meV_per_atom": 0, "band_gap_eV": 4.32, "band_gap_with_spin_orbit_eV": 4.32, "magnetic_order": "none"}, "notes_on_the_results": {"notes": ["At their nearest, the two edges' k-points lie 0.28 Å⁻¹ apart."], "on_the_method": {"known_error": "In our tests on crystals other than halides to which it gave 4 to 6 eV, HSE06 missed 14 measured band gaps by 0.4 eV on average, nearly always too narrow, and 28 edges of absorption by as much, either way."}}, "run_times": {"this_property": ["HSE06 single point with band energies, 2 runs (28 atoms): 41 s (12 k-points, bands at 1 k-point) and 57 s (36 k-points, bands at 3 k-points) on 16 vCPUs (AMD EPYC).", "HSE06+SOC single point with band energies (28 atoms, 12 k-points, bands at 1 k-point): 2.1 min on 32 vCPUs (AMD EPYC).", "Together these used 93 vCPU-minutes."]}}